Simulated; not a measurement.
{"property": "nucleation of a metal on a surface: a small cluster, flat against heaped", "metal": "W", "atoms": 5, "substrate": "Ru(0001)", "series": ["W clusters on Ru(0001), by the number of atoms", "Clusters of 5 atoms on Ru(0001), by the metal", "Clusters of 5 W atoms, by the substrate"], "slab": "The slab was cut from the bulk crystal, and its lowest 32 atoms are held. Its cell has 64 atoms.", "method": "Plane-wave PAW DFT, with a dipole correction, a 3×3 k-mesh and 0.15 eV of Gaussian smearing, from which the energies are extrapolated to none. r²SCAN+rVV10 (cutoff 450 eV) chose the structures. RPBE (420 eV) and PBEsol (420 eV) relaxed those again wherever they give a value, with no wider search. Each of these has its own lattice constant, with r²SCAN+rVV10's c/a. In the DFT code each final energy had a search for lower electronic states with collinear spins, which doesn't try every magnetic order. There is no spin–orbit, zero-point or thermal term, and no vibrations were calculated. The free atom is in each method's lowest state, which needn't be the real atom's.", "search": "The learned potentials PET-MAD-S v1.6.0 and PET-OMat-S v1.0.0 (with D3) relaxed 200 random, grown and altered starts, and any that split or came within 4.3 Å of its periodic image was dropped. r²SCAN+rVV10 at 450 eV on a 2×2 k-mesh shifted off Γ began to relax 13 of their low structures, and went on with 4, of which 2 had the full settings. A potential also chose some of the relaxations' steps, but every structure here ends on DFT's own forces (at most 0.06 eV/Å, or 0.08 in the other relaxed methods).", "definitions": "A cluster is heaped if an atom sits on top of others, or stands over 1.2 Å above one and clearly further from the slab, so an upright one counts. Any other is called flat, and can be tilted, puckered or even three-dimensional. Either may be a saddle. One under which a bond of the slab has parted counts apart, as reacted. Reactions, alloying and defects weren't searched for. But for their difference, the energies are of the lower of flat and heaped, and a positive binding is a gain.", "known_errors": "This method missed our own marks against measurements. In r²SCAN+rVV10, dimers' binding on metals had a median error of 47% (0.09 eV; always guessing the measured median gives 34%), too strong in 6 of 14, with the right sign in 10 of 11 changes over 0.1 eV. Lone atoms' binding, nearly all on metals, had a median error of 26% (0.53 eV; always guessing the measured median gives 15%), too strong in 21 of 26, with the right sign in 48 of 62 changes over 0.1 eV. Whether the flat cluster of six is the lower gave the observed wetting in 50 of 59 pairs, and wrongly said 'wets' in 9 and 'does not wet' in 0, while guessing that metals alone are wetted gets 50. No nitride, silica or passivated face was among these. A search of twice the effort from another seed, on 25 random pairs of this sort, ended over 0.1 eV lower for 8 of 129 structures and as much higher for 1 (by at most 1.2 eV, or 11% of that one's binding against free atoms). It found 6 forms that the first hadn't, and missed 3. With a denser mesh (and a metal one layer thicker) or a wider sheet, the binding per atom of 12 clusters of four against free atoms moved by at most 0.09 eV (2%). Heaped less flat moved by at most 0.11 eV (10% of its mean size), but for one case whose new search missed the lowest heap, by 2.0 eV.", "energies_eV": {"heaped less flat, for the whole cluster (positive if flat is lower)": {"r²SCAN+rVV10": 0.92, "RPBE": 0.75, "PBEsol": 0.94}, "binding per atom, against lone adatoms": {"r²SCAN+rVV10": 0.09, "RPBE": 0.07, "PBEsol": 0.16}, "binding of the last atom, against a lone adatom": {"r²SCAN+rVV10": 0.49, "RPBE": 0.43, "PBEsol": 0.56}, "energy per atom over the bulk metal": {"r²SCAN+rVV10": 1.42, "RPBE": 1.27, "PBEsol": 1.33}, "binding per atom, against free atoms": {"r²SCAN+rVV10": 6.93, "RPBE": 6.38, "PBEsol": 7.81}, "binding against two clusters, of 3 and 2 atoms": {"r²SCAN+rVV10": 0.79, "RPBE": 0.68, "PBEsol": 0.93}}, "agreement_on_the_sign": {"heaped less flat, for the whole cluster (positive if flat is lower)": "all 3 methods agree", "binding per atom, against lone adatoms": "all 3 methods agree"}, "structures_in_r²SCAN+rVV10": {"surface_cell_ang": [[10.79, 0.0], [5.39, 9.34]], "flat": {"shape": "planar", "raised_atoms": 0, "distances_between_neighbours_ang": [2.44, 2.58, 2.59, 2.62, 2.67, 2.78, 2.78], "each_atom's_nearest_in_the_slab_ang": ["Ru 2.40, Ru 2.49, Ru 2.64", "Ru 2.64, Ru 2.64, Ru 2.71", "Ru 2.51, Ru 2.65, Ru 2.67", "Ru 2.49, Ru 2.53, Ru 2.62", "Ru 2.40, Ru 2.40, Ru 2.47"], "heights_over_the_clean_slab's_highest_atom_but_H_ang": [2.01, 2.25, 2.16, 2.05, 1.9], "largest_move_of_a_slab_atom_but_H_ang": 0.15, "bader_charge_e": 1.51, "atoms'_Hirshfeld_moments_muB": [0.0, 0.0, 0.0, 0.0, 0.0], "moment_of_the_cell_muB": 0.0, "work_function_eV": 4.21, "binding_within_the_cluster_lifted_off_and_frozen_eV": 14.21, "binding_of_that_frozen_cluster_to_the_slab_eV": 20.43, "distance_to_its_periodic_image_ang": 5.6, "atoms_from_its_middle_ang": ["W -2.05 -1.70 -0.07", "W -0.71 0.50 0.18", "W 1.72 0.34 0.09", "W 0.51 -1.98 -0.02", "W 0.54 2.84 -0.17"], "nearest_slab_atoms_ang": ["Ru 1.93 2.02 -1.95", "Ru -0.88 2.06 -1.95", "Ru -2.20 -0.23 -1.96", "Ru 0.52 4.49 -2.01", "Ru -0.83 -2.67 -2.00", "Ru 0.52 -0.29 -2.02", "Ru 1.93 -2.65 -2.00", "Ru -3.57 -2.65 -2.01", "Ru 3.25 -0.30 -2.01"]}, "heaped": {"shape": "three-dimensional", "raised_atoms": 1, "distances_between_neighbours_ang": [2.48, 2.48, 2.53, 2.54, 2.81, 2.81, 2.87, 2.89], "each_atom's_nearest_in_the_slab_ang": ["Ru 2.44, Ru 2.48, Ru 2.49", "Ru 2.43, Ru 2.51, Ru 2.57", "Ru 3.76", "Ru 2.44, Ru 2.48, Ru 2.49", "Ru 2.43, Ru 2.51, Ru 2.57"], "heights_over_the_clean_slab's_highest_atom_but_H_ang": [1.96, 2.06, 3.51, 1.96, 2.06], "largest_move_of_a_slab_atom_but_H_ang": 0.25, "bader_charge_e": 1.61, "atoms'_Hirshfeld_moments_muB": [0.0, 0.0, 0.0, 0.0, 0.0], "moment_of_the_cell_muB": 0.0, "work_function_eV": 3.93, "binding_within_the_cluster_lifted_off_and_frozen_eV": 15.49, "binding_of_that_frozen_cluster_to_the_slab_eV": 18.23, "distance_to_its_periodic_image_ang": 7.0, "atoms_from_its_middle_ang": ["W -0.49 1.95 -0.35", "W 0.50 -1.95 -0.25", "W -0.01 0.00 1.20", "W -1.93 -0.55 -0.35", "W 1.94 0.54 -0.25"], "nearest_slab_atoms_ang": ["Ru 0.77 1.16 -2.29", "Ru -0.62 -1.24 -2.29", "Ru -3.41 -1.22 -2.23", "Ru -2.01 1.16 -2.15", "Ru -0.65 3.57 -2.23", "Ru 2.06 -1.19 -2.07", "Ru 0.74 -3.55 -2.24", "Ru 3.45 1.14 -2.24"]}}, "lone_adatom": {"binding_against_the_free_atom_eV": {"r²SCAN+rVV10": 6.83, "RPBE": 6.31, "PBEsol": 7.65}, "in_r²SCAN+rVV10": {"each_atom's_nearest_in_the_slab_ang": ["Ru 2.33, Ru 2.33, Ru 2.33"], "heights_over_the_clean_slab's_highest_atom_but_H_ang": [1.72], "largest_move_of_a_slab_atom_but_H_ang": 0.15, "bader_charge_e": 0.51, "atoms'_Hirshfeld_moments_muB": [0.0], "moment_of_the_cell_muB": 0.0, "work_function_eV": 4.49}}, "free_atom's_unpaired_electrons": {"r²SCAN+rVV10": 6.0, "RPBE": 6.0, "PBEsol": 6.0}, "bulk_metal_cohesive_energy_eV": {"r²SCAN+rVV10": 8.35, "RPBE": 7.65, "PBEsol": 9.14}, "clean_slab_in_r²SCAN+rVV10": {"work_function_eV": 5.15}, "other_runs": "Those of the lone adatom, the clean slab and the other references are in this pair's record of two atoms, and each smaller cluster's in its own.", "run_times": ["search for a cluster's structures on the learned potential PET-MAD-S v1.6.0 (69 atoms): 313 s on 8 vCPUs (Intel Xeon).", "search for a cluster's structures on the learned potential PET-OMat-S v1.0.0 (69 atoms): 272 s on 8 vCPUs (AMD EPYC).", "r²SCAN+rVV10 points of a first look at a cluster (first steps chosen on PET-MAD-S v1.6.0, corrected to them), in the DFT code, 10 runs (69 atoms): 317 to 760 s each on 8 vCPUs (AMD EPYC, Intel Xeon).", "r²SCAN+rVV10 points of a first look at a cluster (first steps chosen on PET-OMat-S v1.0.0, corrected to them), in the DFT code, 3 runs (69 atoms): 276 to 1,403 s each on 8 vCPUs (AMD EPYC, Intel Xeon).", "r²SCAN+rVV10 points that relax a cluster, with the search for lower states (first steps chosen on PET-MAD-S v1.6.0, corrected to them), in the DFT code, 2 runs (69 atoms): 950 to 1,959 s each on 16 vCPUs (AMD EPYC).", "RPBE points that relax a cluster, with the search for lower states (first steps chosen on PET-MAD-S v1.6.0, corrected to them), in the DFT code, 2 runs (69 atoms): 345 to 516 s each on 16 vCPUs (AMD EPYC).", "PBEsol points that relax a cluster, with the search for lower states (first steps chosen on PET-MAD-S v1.6.0, corrected to them), in the DFT code, 2 runs (69 atoms): 349 to 422 s each on 16 vCPUs (AMD EPYC).", "r²SCAN+rVV10 single points of a cluster lifted off its slab, with the search for lower states, in the DFT code, 2 runs (5 atoms): 285 to 473 s each on 8 vCPUs (AMD EPYC)."]}